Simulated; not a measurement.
{"formula": "ThPo2Cl2", "space_group": "C2/m", "property": "Bader charges", "method": {"name": "r²SCAN+rVV10, with Bader's analysis of the density", "program": "our DFT code", "known_error": "In our tests on over 100 crystals, our DFT code's and VASP's mean charges of an element differed by 0.01 e in the median, and by about 0.3 e at most, in perchlorates, where our DFT code's match a calculation with all the electrons."}, "notes": ["A Bader charge is not an oxidation state: in a salt it's usually smaller, and in an alloy it also counts how the atoms share the space.", "Our own script averages the atoms' charges, and gives any maximum of the density on a bond between two like atoms of a non-metal or metalloid to those atoms.", "Electrons between the atoms, as in an electride, count as an atom's unless the density has a maximum there.", "The values leave out spin–orbit coupling.", "The remaining notes are on the crystal's structure and ground state.", "Nearly all the compounds of Po from which the hull is built are copies of like elements' compounds, so a missing competing phase is likelier than usual."], "structure": {"cell": {"a": 7.214, "b": 14.005, "c": 7.746, "beta": 120.51}, "sites": [["Th", "4g", 0, 0.1539, 0], ["Po", "4i", 0.2416, 0, 0.378], ["Po", "4i", 0.2474, 0, 0.86], ["Cl", "8j", 0.0658, 0.2798, 0.7609]], "relaxed_in": "r²SCAN+rVV10", "starting_structure": "a guess, made by putting other elements into another crystal's structure, with its cell estimated from like compounds, by learned potentials and a fit to DFT's volumes"}, "values": {"mean_charges_e": {"Th": 2.24, "Po": -0.41, "Cl": -0.71}, "mean_basin_volumes_Å3": {"Th": 21.9, "Po": 41.7, "Cl": 31.2}}, "ground_state": {"method": "r²SCAN+rVV10", "program": "our DFT code", "energy_above_hull_meV_per_atom": 51, "magnetic_order": "none"}, "notes_on_the_results": {"notes": ["The remaining notes are on the crystal's structure and ground state.", "Spin–orbit coupling takes the ground state's density of states at the Fermi level from 0.21 to 0.27 per eV per atom."]}, "run_times": {"this_property": ["Our DFT code, r²SCAN+rVV10 single point with Bader charges (10 atoms, 7×7×7 k-mesh): 36 s on 16 vCPUs (Intel Xeon)."]}}